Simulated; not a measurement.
{"series": "added HX (6.6 per nm², or 2 for each (1×1) cell of the unreconstructed face (a tetragonal cell, with twice the cubic one's area)), on a rearranged form of hydroxylated tetragonal SrTiO₃(001), SrO-ended, with OH that bridge two Sr and lattice OH", "what_changes": "the halogen X", "about": "These values are gathered from the members' own records, and the series may have further members that aren't given here. A pair of members is compared in the methods that have both. The methods disagree on it if two put it in opposite orders, each by more than any stated margin, and it's otherwise too close to tell if one is within that margin. Signs are counted likewise. A percentage is null where the mean size is within the margin. Agreement between methods doesn't show that they're right.", "quantities": [{"quantity": "the mean energy of HX(g) → HX(surface, split or whole), in eV", "methods_and_checks": ["r²SCAN+rVV10, on the lowest structures that a search on learned potentials and DFT's relaxations found. A mean or a change counts from the starting surface. RPBE, rev-vdW-DF2 and HSE06 are single points on the r²SCAN+rVV10 structures and lattice, and of those only rev-vdW-DF2 has dispersion. The cell keeps the untreated lattice, so a modified layer can be strained. Energies have no zero-point, thermal or spin–orbit terms, and none is a barrier. These values haven't been checked against measurements. The starting surface is a rearranged form, which a search with nothing added found below the surface as it was first made."], "members": [{"member": "F", "note": "Back bonds broken in the cell: 6 (6 of them to the starting surface's bridging OH, NHₓ or F). Added atoms that lie beneath a neighbour, other than H on N, O or a halogen: 0. Still whole: 0 of the 8 HF. New bonds among the surface's own atoms: 2 Sr–O. Formed, and still on the surface: 6 H₂O (6 bonded to an atom of the surface).", "r²SCAN+rVV10": -1.67, "RPBE": -1.14, "rev-vdW-DF2": -1.49, "HSE06": -1.4}, {"member": "Cl", "note": "Back bonds broken in the cell: 14 (6 of them to the starting surface's bridging OH, NHₓ or F). Added atoms that lie beneath a neighbour, other than H on N, O or a halogen: 5. Atoms other than H, N, O, S and halogens that lie over 1.2 Å from the starting places that they best match: 2 Sr (up to 4.5 Å; 2 lifted by over 1.5 Å, and at most 4.0). Still whole: 0 of the 8 HCl. New bonds among the surface's own atoms: 1 Ti–O and 2 Sr–O. These changes count from the rearranged start. Of the back bonds of the surface as it was first made it breaks fewer (12), so some may only undo that rearrangement. New bonds to the starting surface's terminal groups aren't counted, though those can take part. Formed, and still on the surface: 4 H₂O (4 bonded to an atom of the surface).", "r²SCAN+rVV10": -1.72, "RPBE": -1.31, "rev-vdW-DF2": -1.56, "HSE06": -1.56}], "agreement": {"margin": 0.03, "all methods": {"on_each_member's_sign": {"agree": 2, "disagree": 0}, "on_each_pair's_order": {"agree": 1, "disagree": 0}}, "RPBE against r²SCAN+rVV10": {"on_each_member's_sign": {"agree": 2, "disagree": 0}, "on_each_pair's_order": {"agree": 1, "disagree": 0}, "mean_difference": 0.47, "mean_absolute_difference_as_percent_of_the_mean_size": 27.7, "mean_absolute_difference_in_changes_between_members_as_percent_of_their_mean_size": 240.0}, "rev-vdW-DF2 against r²SCAN+rVV10": {"on_each_member's_sign": {"agree": 2, "disagree": 0}, "on_each_pair's_order": {"agree": 1, "disagree": 0}, "mean_difference": 0.17, "mean_absolute_difference_as_percent_of_the_mean_size": 10.0, "mean_absolute_difference_in_changes_between_members_as_percent_of_their_mean_size": 40.0}, "HSE06 against r²SCAN+rVV10": {"on_each_member's_sign": {"agree": 2, "disagree": 0}, "on_each_pair's_order": {"agree": 1, "disagree": 0}, "mean_difference": 0.215, "mean_absolute_difference_as_percent_of_the_mean_size": 12.7, "mean_absolute_difference_in_changes_between_members_as_percent_of_their_mean_size": 220.0}}}, {"quantity": "the rise of the vacuum level over the slab's inside, in eV", "methods_and_checks": ["r²SCAN+rVV10, on the lowest structures that a search on learned potentials and DFT's relaxations found. A mean or a change counts from the starting surface. RPBE, rev-vdW-DF2 and HSE06 are single points on the r²SCAN+rVV10 structures and lattice, and of those only rev-vdW-DF2 has dispersion. The cell keeps the untreated lattice, so a modified layer can be strained. Energies have no zero-point, thermal or spin–orbit terms, and none is a barrier. These values haven't been checked against measurements. The starting surface is a rearranged form, which a search with nothing added found below the surface as it was first made. A rebuilt layer's shift of levels depends on the structure that its search ended in, which all the methods share. In 76 such layers a second search moved it by a mean 22% (0.24 eV) in r²SCAN+rVV10, and by up to 2 eV, with a change of sign. It moved 78 plain overlayers' shifts by a mean 4%, and seven of those by 0.05 to 0.5 eV."], "members": [{"member": "F", "r²SCAN+rVV10": 1.37, "RPBE": 1.32, "rev-vdW-DF2": 1.31, "HSE06": 1.4}, {"member": "Cl", "r²SCAN+rVV10": 2.1, "RPBE": 2.08, "rev-vdW-DF2": 2.03, "HSE06": 2.12}], "agreement": {"margin": 0.03, "all methods": {"on_each_member's_sign": {"agree": 2, "disagree": 0}, "on_each_pair's_order": {"agree": 1, "disagree": 0}}, "RPBE against r²SCAN+rVV10": {"on_each_member's_sign": {"agree": 2, "disagree": 0}, "on_each_pair's_order": {"agree": 1, "disagree": 0}, "mean_difference": -0.035, "mean_absolute_difference_as_percent_of_the_mean_size": 2.0, "mean_absolute_difference_in_changes_between_members_as_percent_of_their_mean_size": 4.1}, "rev-vdW-DF2 against r²SCAN+rVV10": {"on_each_member's_sign": {"agree": 2, "disagree": 0}, "on_each_pair's_order": {"agree": 1, "disagree": 0}, "mean_difference": -0.065, "mean_absolute_difference_as_percent_of_the_mean_size": 3.7, "mean_absolute_difference_in_changes_between_members_as_percent_of_their_mean_size": 1.4}, "HSE06 against r²SCAN+rVV10": {"on_each_member's_sign": {"agree": 2, "disagree": 0}, "on_each_pair's_order": {"agree": 1, "disagree": 0}, "mean_difference": 0.025, "mean_absolute_difference_as_percent_of_the_mean_size": 1.4, "mean_absolute_difference_in_changes_between_members_as_percent_of_their_mean_size": 1.4}}}, {"quantity": "the energy to take off SrX₂(g), in eV", "methods_and_checks": ["r²SCAN+rVV10. Each value is one local removal from the lowest structure that a search found, with ligands from within 5 Å. What stays behind was only relaxed, so a value is an upper bound, and can jump by several eV between members with the atom that was within reach and how well its hole heals. All the methods share those structures, so their agreement doesn't make such a jump a trend in etching. None has been checked against a measurement. RPBE, rev-vdW-DF2 and HSE06 are single points on the r²SCAN+rVV10 structures and lattice, and of those only rev-vdW-DF2 has dispersion. The cell keeps the untreated lattice, so a modified layer can be strained. Energies have no zero-point, thermal or spin–orbit terms, and none is a barrier."], "members": [{"member": "F", "note": "Bonds cut: 2 Sr–O and 4 Sr–F. It had 2 of its 2 ligands already.", "r²SCAN+rVV10": 4.72, "RPBE": 2.64, "rev-vdW-DF2": 4.13, "HSE06": 3.71}, {"member": "Cl", "note": "Bonds cut: 2 Sr–O and 3 Sr–Cl. It had 2 of its 2 ligands already.", "r²SCAN+rVV10": 3.87, "RPBE": 3.23, "rev-vdW-DF2": 3.75, "HSE06": 3.46}], "agreement": {"margin": 0.03, "all methods": {"on_each_member's_sign": {"agree": 2, "disagree": 0}, "on_each_pair's_order": {"agree": 0, "disagree": 1}}, "RPBE against r²SCAN+rVV10": {"on_each_member's_sign": {"agree": 2, "disagree": 0}, "on_each_pair's_order": {"agree": 0, "disagree": 1}, "mean_difference": -1.36, "mean_absolute_difference_as_percent_of_the_mean_size": 31.7, "mean_absolute_difference_in_changes_between_members_as_percent_of_their_mean_size": 169.4}, "rev-vdW-DF2 against r²SCAN+rVV10": {"on_each_member's_sign": {"agree": 2, "disagree": 0}, "on_each_pair's_order": {"agree": 1, "disagree": 0}, "mean_difference": -0.355, "mean_absolute_difference_as_percent_of_the_mean_size": 8.3, "mean_absolute_difference_in_changes_between_members_as_percent_of_their_mean_size": 55.3}, "HSE06 against r²SCAN+rVV10": {"on_each_member's_sign": {"agree": 2, "disagree": 0}, "on_each_pair's_order": {"agree": 1, "disagree": 0}, "mean_difference": -0.71, "mean_absolute_difference_as_percent_of_the_mean_size": 16.5, "mean_absolute_difference_in_changes_between_members_as_percent_of_their_mean_size": 70.6}}}, {"quantity": "the energy to take off H₂O(g), in eV", "methods_and_checks": ["r²SCAN+rVV10. Each value is one local removal from the lowest structure that a search found, with ligands from within 5 Å. What stays behind was only relaxed, so a value is an upper bound, and can jump by several eV between members with the atom that was within reach and how well its hole heals. All the methods share those structures, so their agreement doesn't make such a jump a trend in etching. None has been checked against a measurement. RPBE, rev-vdW-DF2 and HSE06 are single points on the r²SCAN+rVV10 structures and lattice, and of those only rev-vdW-DF2 has dispersion. The cell keeps the untreated lattice, so a modified layer can be strained. Energies have no zero-point, thermal or spin–orbit terms, and none is a barrier."], "members": [{"member": "F", "note": "Bonds cut: 1 Sr–O. It had 2 of its 2 ligands already.", "r²SCAN+rVV10": 0.96, "RPBE": 0.27, "rev-vdW-DF2": 0.79, "HSE06": 0.61}, {"member": "Cl", "note": "Bonds cut: 1 Sr–O. It had 2 of its 2 ligands already.", "r²SCAN+rVV10": 1.1, "RPBE": 0.71, "rev-vdW-DF2": 1.02, "HSE06": 0.91}], "agreement": {"margin": 0.03, "all methods": {"on_each_member's_sign": {"agree": 2, "disagree": 0}, "on_each_pair's_order": {"agree": 1, "disagree": 0}}, "RPBE against r²SCAN+rVV10": {"on_each_member's_sign": {"agree": 2, "disagree": 0}, "on_each_pair's_order": {"agree": 1, "disagree": 0}, "mean_difference": -0.54, "mean_absolute_difference_as_percent_of_the_mean_size": 52.4, "mean_absolute_difference_in_changes_between_members_as_percent_of_their_mean_size": 214.3}, "rev-vdW-DF2 against r²SCAN+rVV10": {"on_each_member's_sign": {"agree": 2, "disagree": 0}, "on_each_pair's_order": {"agree": 1, "disagree": 0}, "mean_difference": -0.125, "mean_absolute_difference_as_percent_of_the_mean_size": 12.1, "mean_absolute_difference_in_changes_between_members_as_percent_of_their_mean_size": 64.3}, "HSE06 against r²SCAN+rVV10": {"on_each_member's_sign": {"agree": 2, "disagree": 0}, "on_each_pair's_order": {"agree": 1, "disagree": 0}, "mean_difference": -0.27, "mean_absolute_difference_as_percent_of_the_mean_size": 26.2, "mean_absolute_difference_in_changes_between_members_as_percent_of_their_mean_size": 114.3}}}]}